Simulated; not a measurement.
{"formula": "Pd(AsF6)2", "space_group": "P-1", "property": "Seebeck coefficient against doping and temperature", "of": {"carriers": "electrons"}, "method": {"name": "Boltzmann equation at a constant relaxation time, on HSE06's bands with spin–orbit coupling, as our own script fitted them to its levels and r²SCAN's", "program": "The DFT code and BoltzTraP2 26.3.1", "known_error": "In our tests on 16 doped crystals with gaps under 1 eV in r²SCAN, it missed 66 measured coefficients by 20 μV/K in the median, and nine in ten by under 70. Our checks add no k-points between the lines that a note describes, so a value can occasionally be off by several times what they show, above all where many bands cross near an edge, as in a supercell."}, "notes": ["Each mass is that of one parabolic band with as many electrons and the same conductivity or Seebeck coefficient.", "While one sign of carrier conducts, the coefficient depends on how the relaxation time changes with energy, and not on its length. The second set of values has scattering in proportion to the density of states, which in doped crystals missed measurements by more, nearly always falling short, and sometimes had the wrong sign.", "Doping only moves the Fermi level in the static crystal's bands, which is crude at 10²¹ per cm³. Phonon drag and polarons are left out, and whether the crystal can be so doped or so heated isn't calculated.", "The remaining notes are on the crystal's structure and ground state.", "A crystal with this formula and space group has been made, but this one began from another, predicted structure, and needn't have the same arrangement of atoms."], "caution": "Some of these results are doubtful; see the notes after them.", "values": {"net_doping_per_cm3": [1e+18, 1e+19, 1e+20, 1e+21], "seebeck_coefficient_microvolt_per_K": {"300 K": [-754, -555, -356, -155], "600 K": [-787, -588, -389, -185], "900 K": [-797, -599, -400, -195]}, "seebeck_coefficient_with_scattering_by_density_of_states_microvolt_per_K": {"300 K": [-778, -580, -382, -187], "600 K": [-814, -615, -416, -211], "900 K": [-816, -618, -419, -212]}, "seebeck_coefficient_by_axis_microvolt_per_K": {"best conducting": {"300 K": [-757, -559, -360, -158], "600 K": [-789, -590, -391, -187], "900 K": [-799, -600, -401, -196]}, "second": {"300 K": [-680, -481, -281, -69], "600 K": [-710, -512, -312, null], "900 K": [null, null, null, null]}, "third": {"300 K": [null, null, null, null], "600 K": [null, null, null, null], "900 K": [null, null, null, null]}}, "conductivity_over_relaxation_time_1e18_per_ohm_m_s": {"300 K": [0.005, 0.05, 0.5, 4.8], "600 K": [0.0045, 0.045, 0.45, 4.4], "900 K": [0.0041, 0.041, 0.41, 3.9]}, "conductivity_over_relaxation_time_by_axis_1e18_per_ohm_m_s": {"best conducting": {"300 K": [0.014, 0.14, 1.4, 14], "600 K": [0.013, 0.13, 1.3, 13], "900 K": [0.012, 0.12, 1.2, 12]}, "second": {"300 K": [0.00057, 0.0057, 0.055, 0.36], "600 K": [0.00028, 0.0028, 0.027, null], "900 K": [null, null, null, null]}, "third": {"300 K": [null, null, null, null], "600 K": [null, null, null, null], "900 K": [null, null, null, null]}}, "fermi_level_above_the_conduction_band_bottom_eV": {"300 K": [-0.17, -0.11, -0.06, 0.02], "600 K": [-0.38, -0.27, -0.15, -0.01], "900 K": [-0.6, -0.42, -0.25, -0.05]}, "conductivity_mass_in_electron_masses": {"300 K": [5.6, 5.6, 5.6, 5.8], "600 K": [6.2, 6.2, 6.2, 6.4], "900 K": [6.9, 6.9, 6.9, 7.2]}, "seebeck_mass_in_electron_masses": {"300 K": [7.5, 7.5, 7.4, 6.4], "600 K": [4.8, 4.8, 4.8, 4.2], "900 K": [3.5, 3.5, 3.5, 3.1]}, "highest_power_factor_over_relaxation_time_1e10_W_per_m_K2_s": {"300 K": 12, "600 K": 15, "900 K": 15}, "doping_at_that_power_factor_per_cm3": {"300 K": 7e+20, "600 K": 9e+20, "900 K": 1e+21}, "seebeck_coefficient_at_that_power_factor_microvolt_per_K": {"300 K": -182, "600 K": -192, "900 K": -195}, "gap_of_these_bands_eV": 2.97}, "structure": {"cell": {"a": 5.056, "b": 5.065, "c": 8.264, "alpha": 86.21, "beta": 76.09, "gamma": 68.38}, "sites": [["Pd", "1a", 0, 0, 0], ["As", "2i", 0.4746, 0.7658, 0.2693], ["F", "2i", 0.2821, 0.2011, 0.9362], ["F", "2i", 0.238, 0.7152, 0.4391], ["F", "2i", 0.2898, 0.1808, 0.6335], ["F", "2i", 0.26, 0.7094, 0.1282], ["F", "2i", 0.2783, 0.1189, 0.2596], ["F", "2i", 0.3293, 0.59, 0.7641]], "relaxed_in": "r²SCAN+rVV10", "starting_structure": "a guess, made by putting other elements into another crystal's structure, and relaxing or resizing it with learned potentials"}, "ground_state": {"method": "r²SCAN+rVV10", "program": "dft", "energy_above_hull_meV_per_atom": 46, "magnetic_order": "none"}, "notes_on_the_results": {"notes": ["The electrons are so heavy that they may hop rather than move in bands, which the calculation assumes.", "The bands are r²SCAN's, corrected by a fit to HSE06's own levels at 44 k-points. Near the edges the fit misses a point that is left out of it by about 1 meV, on average.", "The bands have a gap of 2.97 eV, against a gap of 0.97 eV in r²SCAN with spin–orbit coupling.", "Within 0.3 eV of their bottom, the conduction bands have minima at the zone-boundary point k = (0.5, 0.5, 0) (one valley). Here k is in the reciprocal axes of the conventional cell. Valleys with a barrier of under 15 meV between them count as one. Where two bands cross, the interpolation can make the crossing look like a valley.", "The sums count the calculated bands' states within 1.2 eV of the band edges, with BoltzTraP2's limit on the Fermi function's argument (fd._FD_XMAX) set to 60. For the second set, our script finds the mean squared velocity at each energy in bins of 0.005 meV, on up to eight randomly shifted k-meshes.", "BoltzTraP2 interpolated the bands from 850 k-points that symmetry leaves distinct, and misses further points near the edges by about 1 meV. The crystal's lattice planes lie up to 8.0 Å apart, so each k-point near a band edge was put on a line of 16 across the zone, at right angles to those planes. As a check, the sums were repeated with lines of half as many, and with a Fourier series that is smoother from one line to the next, each time with other random shifts. That changes the given tables of Seebeck coefficients and conductivities by 1% or less, with a coefficient's size taken as at least 86 μV/K and at most 500. The values along an axis are null wherever it conducts under 2% as well as the best, since the fit's errors of a few meV can exceed the bands' own dispersion along it.", "The values without an axis are for grains of all orientations side by side. In so low a symmetry the axes are the conductivity's principal ones, which are found anew at each doping and temperature. It can conduct under 5% as well along the second and along the third as it does at best, so the coefficient there is of little use.", "The highest power factor is sought among the dopings of 10¹⁷ to 10²¹ per cm³ that give the coefficient the carriers' own sign, and leave the Fermi level within 0.5 eV of the gap. At 900 K it is still rising at one of those limits.", "The remaining notes are on the crystal's structure and ground state.", "The crystal lies 46 meV per atom above another structure of this formula, one from our own calculations in space group P-1 too, with much the same sites but 4% smaller in volume.", "In our tests on compounds of Rh, Ir, Pd, Pt or Au with oxygen or a halogen, so narrow a gap in r²SCAN+rVV10 was typically 45 to 65% narrower than HSE06's, which may itself be too wide."]}, "run_times": {"this_property": ["r²SCAN single point (15 atoms, 60 k-points): 15 s on 4 vCPUs (AMD EPYC).", "r²SCAN single point (15 atoms, 224 k-points): 12 s on 16 vCPUs (AMD EPYC).", "r²SCAN single point with band energies, 2 runs (15 atoms, 120 k-points): 9 s (bands at 47 k-points) and 35 s (bands at 359 k-points) on 16 vCPUs (AMD EPYC).", "r²SCAN+SOC single point with band energies, 5 runs (15 atoms, 108 k-points): from 33 s (bands at 14 k-points) to 61 s (bands at 72 k-points) on 16 vCPUs (Intel Xeon), summing to 3.7 min.", "Gaussian-process model of a hybrid's correction to the bands, 3 runs: 1 s each on 4 vCPUs (AMD EPYC), summing to 3 s.", "HSE06+SOC single point with band energies, 2 runs (15 atoms, 24 k-points, light settings): 71 s (bands at 18 k-points) and 3.7 min (bands at 12 k-points) on 16 vCPUs.", "r²SCAN+SOC single point with band energies, 5 runs (15 atoms, 108 k-points): from 76 s (bands at 112 k-points) to 2.8 min (bands at 111 k-points) on 16 vCPUs (Intel Xeon), summing to 10 min.", "BoltzTraP2, band interpolation and Boltzmann transport, 3 runs (15 atoms, 4 bands): from 7 s (426 irreducible k-points) to 15 s (850 irreducible k-points) on 4 vCPUs (AMD EPYC), summing to 34 s.", "BoltzTraP2, band interpolation and search for valleys (15 atoms, 4 bands, 298 irreducible k-points): 3 s on 4 vCPUs (AMD EPYC).", "Together these used 5.3 vCPU-hours."]}}